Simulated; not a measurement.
{"series": "Ordered monolayers: R = 1H,1H,2H,2H-perfluorodecyl; bare Nb(110); 2.61 molecules per nm²", "what_changes": "the head", "about": "These values are gathered from the members' own records, and the series may have further members that aren't given here. A pair of members is compared in the methods that have both. The methods disagree on it if two put it in opposite orders, each by more than any stated margin, and it's otherwise too close to tell if one is within that margin. Signs are counted likewise. A percentage is null where the mean size is within the margin. Agreement between methods doesn't show that they're right.", "quantities": [{"quantity": "the energy of the equation, per molecule, in eV", "methods_and_checks": ["Plane-wave PAW DFT in VASP 6.6.1, at 0 K with no vibrations. rev-vdW-DF2 relaxed the structures, and r²SCAN+rVV10, optB88-vdW and BEEF-vdW are single points on those. These calculations missed our marks against measured monolayers, as their changes of work function are off by 69 to 87%, mostly too negative, and their energies are unchecked. A second, harder search of 55 random layers found a packing over 0.1 eV lower for 3 of them, by up to 0.3 eV (16%). It moved their changes of work function, which depend strongly on the packing, by about 0.14 eV (12%) on average, and by up to 1.6 eV."], "members": [{"member": "R–COOH → RCOO* + ½ H₂", "note": "A carboxylate has bent over, and binds through its carbon too, with two single C–O bonds. Its dipole is unlike the upright form's.", "rev-vdW-DF2": -3.83, "r²SCAN+rVV10": -4.25, "optB88-vdW": -4.27, "BEEF-vdW": -3.42}, {"member": "R–NH₂ → RNH₂*", "rev-vdW-DF2": -1.67, "r²SCAN+rVV10": -1.89, "optB88-vdW": -2.14, "BEEF-vdW": -1.62}, {"member": "R–PO(OH)₂ → RPO₃H* + ½ H₂", "rev-vdW-DF2": -3.66, "r²SCAN+rVV10": -4.04, "optB88-vdW": -4.22, "BEEF-vdW": -3.46}, {"member": "R–SH → RS* + ½ H₂", "rev-vdW-DF2": -3.39, "r²SCAN+rVV10": -3.77, "optB88-vdW": -3.75, "BEEF-vdW": -3.21}], "agreement": {"margin": 0.1, "all methods": {"on_each_member's_sign": {"agree": 4, "disagree": 0}, "on_each_pair's_order": {"agree": 5, "disagree": 0, "too_close_to_tell": 1}}, "r²SCAN+rVV10 against rev-vdW-DF2": {"on_each_member's_sign": {"agree": 4, "disagree": 0}, "on_each_pair's_order": {"agree": 6, "disagree": 0}, "mean_difference": -0.35, "mean_absolute_difference_as_percent_of_the_mean_size": 11.2, "mean_absolute_difference_in_changes_between_members_as_percent_of_their_mean_size": 8.9}, "optB88-vdW against rev-vdW-DF2": {"on_each_member's_sign": {"agree": 4, "disagree": 0}, "on_each_pair's_order": {"agree": 5, "disagree": 0, "too_close_to_tell": 1}, "mean_difference": -0.457, "mean_absolute_difference_as_percent_of_the_mean_size": 14.6, "mean_absolute_difference_in_changes_between_members_as_percent_of_their_mean_size": 9.3}, "BEEF-vdW against rev-vdW-DF2": {"on_each_member's_sign": {"agree": 4, "disagree": 0}, "on_each_pair's_order": {"agree": 5, "disagree": 0, "too_close_to_tell": 1}, "mean_difference": 0.21, "mean_absolute_difference_as_percent_of_the_mean_size": 6.7, "mean_absolute_difference_in_changes_between_members_as_percent_of_their_mean_size": 16.3}}}, {"quantity": "the change of work function, in eV", "methods_and_checks": ["Plane-wave PAW DFT in VASP 6.6.1, at 0 K with no vibrations. rev-vdW-DF2 relaxed the structures, and r²SCAN+rVV10, optB88-vdW and BEEF-vdW are single points on those. These calculations missed our marks against measured monolayers, as their changes of work function are off by 69 to 87%, mostly too negative, and their energies are unchecked. A second, harder search of 55 random layers found a packing over 0.1 eV lower for 3 of them, by up to 0.3 eV (16%). It moved their changes of work function, which depend strongly on the packing, by about 0.14 eV (12%) on average, and by up to 1.6 eV."], "members": [{"member": "R–COOH → RCOO* + ½ H₂", "note": "A carboxylate has bent over, and binds through its carbon too, with two single C–O bonds. Its dipole is unlike the upright form's.", "rev-vdW-DF2": 0.05, "r²SCAN+rVV10": -0.09, "optB88-vdW": 0.09, "BEEF-vdW": 0.16}, {"member": "R–NH₂ → RNH₂*", "rev-vdW-DF2": -1.16, "r²SCAN+rVV10": -1.29, "optB88-vdW": -1.15, "BEEF-vdW": -1.09}, {"member": "R–PO(OH)₂ → RPO₃H* + ½ H₂", "rev-vdW-DF2": -0.75, "r²SCAN+rVV10": -0.89, "optB88-vdW": -0.73, "BEEF-vdW": -0.67}, {"member": "R–SH → RS* + ½ H₂", "rev-vdW-DF2": -0.93, "r²SCAN+rVV10": -1.07, "optB88-vdW": -0.91, "BEEF-vdW": -0.83}], "agreement": {"margin": 0.3, "all methods": {"on_each_member's_sign": {"agree": 3, "disagree": 0, "too_close_to_tell": 1}, "on_each_pair's_order": {"agree": 4, "disagree": 0, "too_close_to_tell": 2}}, "r²SCAN+rVV10 against rev-vdW-DF2": {"on_each_member's_sign": {"agree": 3, "disagree": 0, "too_close_to_tell": 1}, "on_each_pair's_order": {"agree": 4, "disagree": 0, "too_close_to_tell": 2}, "mean_difference": -0.138, "mean_absolute_difference_as_percent_of_the_mean_size": 19.0, "mean_absolute_difference_in_changes_between_members_as_percent_of_their_mean_size": 0.8}, "optB88-vdW against rev-vdW-DF2": {"on_each_member's_sign": {"agree": 3, "disagree": 0, "too_close_to_tell": 1}, "on_each_pair's_order": {"agree": 4, "disagree": 0, "too_close_to_tell": 2}, "mean_difference": 0.0225, "mean_absolute_difference_as_percent_of_the_mean_size": 3.1, "mean_absolute_difference_in_changes_between_members_as_percent_of_their_mean_size": 2.4}, "BEEF-vdW against rev-vdW-DF2": {"on_each_member's_sign": {"agree": 3, "disagree": 0, "too_close_to_tell": 1}, "on_each_pair's_order": {"agree": 4, "disagree": 0, "too_close_to_tell": 2}, "mean_difference": 0.09, "mean_absolute_difference_as_percent_of_the_mean_size": 12.5, "mean_absolute_difference_in_changes_between_members_as_percent_of_their_mean_size": 3.7}}}]}